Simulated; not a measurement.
{"material": "P6₃mc InN(11-20) on I4/m Ba₂CaWO₆(001)", "family": "junctions of semiconductors and insulators", "design": {"substrate": "Ba2CaWO6", "film": "InN", "fit": 1}, "method": "One abrupt interface between two stoichiometric slabs in vacuum, at 0 K, with the film strained to the substrate. Indices are on the axes of each space group's standard setting. Each crystal was relaxed beforehand in r²SCAN+rVV10 in VASP. The learned potential PET-MAD ranked its faces and endings, and with D3 chose the arrangement, and but for magnetic metals and some other magnets set the film's thinning and inner displacements and each slab's far face, which DFT holds as they are. r²SCAN+rVV10 in our DFT code (PAW, 480 eV, dipole correction) relaxed up to 6 Å on each side of the interface, and the same atoms of each slab alone, for up to three pairs of endings. The values are those of the pair with the highest work of separation less the cost of its two cuts, which is the potential's less what the bare slabs gain in DFT. Band edges are those of the unstrained bulk crystals in HSE06, plus any spin–orbit shift from r²SCAN in VASP, lined up by the atoms' potentials in each slab's middle, and followed to the interface along any field there.", "check_against_measurements": {"summary": "The valence offsets were compared with published measurements on 103 pairs, whatever face was measured, and the conduction offsets on 40, many of them derived from measured gaps. They were 0.91 and 0.93 eV off (root mean square). Half of the valence offsets were within 0.38 eV, but 19 missed by over 1 eV, and the worst by 3.9 eV. Sorted afterwards, those with a face that is said to be made neutral by a partly filled plane, or with a warning of a field, did no better than predicting no change, and those with a gap of over 6 eV were about 1.2 eV off. The work and the dipole are unchecked. About a fifth of the library was added after this comparison: most of its magnets, ordered alloys and semimetals, every crystal of over 24 atoms, and those with Pr, Nd or a noble gas.", "properties": {"valence offset": {"bar": "missed, with a mean error in a change of 0.92 eV, against a bar of 0.35 and 1.76 for predicting no change", "least_change_taken_as_resolved": "0.95 eV"}, "conduction offset": {"bar": "missed, with a mean error in a change of 0.70 eV, against a bar of 0.35 and 1.42 for predicting no change", "least_change_taken_as_resolved": "0.95 eV"}}}, "known_limit": "Our DFT code often warns that a k-mesh, which is shifted off Γ, lacks the crystal's symmetry. For 107 bulk crystals with that warning, the HSE06 gaps were within 0.1 eV of VASP's. Its effect on the slabs is untested.", "warnings": ["Nothing tests how far the two crystals would react in time, or whether this interface could be grown. Other faces, endings or oxygen contents can give very different values."], "caution": "Some of these results are doubtful; see the notes after them.", "substrate": {"formula": "Ba2CaWO6", "space_group": "I4/m", "lattice_lengths_A": [5.925, 5.925, 8.382], "face": "(001)", "cells_in_the_ending": 1, "outer_planes_before_relaxing": "CaWO₄, Ba₂O at 2.0 Å, O at 2.3 Å", "on_the_relaxed_bare_face": "each element's outermost atom lies at a depth of 0.0 Å for Ca, 0.2 Å for O, 0.4 Å for W and 2.2 Å for Ba", "hse06_gap_eV": 4.25, "r2scan_rvv10_gap_without_spin_orbit_coupling_eV": 3.27, "spin_orbit_coupling_included": true, "bare_ionisation_energy_eV": 6.34, "bare_electron_affinity_eV": 2.09}, "film": {"formula": "InN", "space_group": "P6_3mc", "lattice_lengths_A": [3.54, 3.54, 5.723], "face": "(11-20)", "cells_in_the_ending": 1, "outer_planes_before_relaxing": "In₂N₂, In₂N₂ at 1.8 Å", "on_the_relaxed_bare_face": "each element's outermost atom lies at a depth of 0.0 Å for N and 0.2 Å for In", "note": "The lattice lengths are the unstrained crystal's, and the bare levels the strained film's.", "hse06_gap_eV": 0.68, "r2scan_rvv10_gap_without_spin_orbit_coupling_eV": 0.04, "spin_orbit_coupling_included": true, "bare_ionisation_energy_eV": 5.96, "bare_electron_affinity_eV": 5.27}, "fit": "1 cell of InN(11-20) on 1 of Ba₂CaWO₆(001), with [1-100] along [100], in 35.1 Å² and 102 atoms; the film is strained by +3.5% and −3.4% in the plane and +0.5% along its normal", "values": {"valence_offset_eV": 1.47, "conduction_offset_eV": -2.09, "work_of_separation_J_per_m2": 1.87, "shortest_distance_across_A": 2.02, "interface_dipole_eV": 1.09, "alignment": "straddling (type I), with the lower conduction edge in InN and the higher valence edge in InN"}, "standard_errors": {"valence_offset_eV": 0.27, "conduction_offset_eV": 0.27, "interface_dipole_eV": 0.81, "shortest_distance_across_A": 0.05}, "definitions": {"valence_offset_eV": "The film's valence edge less the substrate's.", "conduction_offset_eV": "The film's conduction edge less the substrate's.", "work_of_separation_J_per_m2": "The energy to part the interface into two relaxed slabs, with the film still strained.", "shortest_distance_across_A": "The shortest distance between an atom of the substrate and one of the film.", "interface_dipole_eV": "How far joining raises the film's levels against the substrate's, from where a common vacuum level puts them.", "standard_errors": "Rough allowances for tied endings, a field in a slab, charge in r²SCAN's bands or a semimetal's gap on the k-mesh. They aren't statistical, and leave out the method's own error."}, "search": ["the learned potential PET-MAD, with D3's dispersion, relaxed 32 placings of 2 pairs of endings, and has a work of separation of 1.71 J/m² for this one", "Ba₂CaWO₆ ends, before relaxing and in one cell of its face, in CaWO₄, Ba₂O at 2.0 Å, O at 2.3 Å", "InN ends, before relaxing and in one cell of its face, in In₂N₂, In₂N₂ at 1.8 Å"], "other_endings": ["in the same DFT with Ba₂CaWO₆ ending in Ba₂O, O at 0.3 Å, CaWO₄ at 2.3 Å, which ranks 0.01 J/m² behind: valence offset +2.01 eV, conduction offset −1.55 eV, dipole +2.70 eV and work of separation 1.87 J/m², with a bare ionisation energy of 5.27 eV for Ba₂CaWO₆ and In–O nearest across (its joined cell's furthest atom, of O, moved 0.24 Å)", "another pair of endings ties with the first, in this ranking or in the potential's alone, so its values could have come first"], "bonding": "shortest distance across 2.02 Å (N–W, the film's atom first); contacts within 1.17 times their covalent radii and 0.7 Å of both atoms' shortest: N–W 2.8 per nm² at 2.02 Å, In–O 5.7 per nm² at 2.16–2.30 Å, N–Ca 2.8 per nm² at 2.27 Å", "structure": {"cell_A": [[5.925, 0.0, 0.0], [0.0, 5.925, 0.0], [0.0, 0.0, 56.0]], "symbols": "O Ba Ba O Ca W O O O O O Ba Ba O Ca W O O O O O Ba Ba O Ca W O O O O O Ba Ba O Ca W O O O O O Ba Ba O Ca W O O O O In In N N In In N N In In N N In In N N In In N N In In N N In In N N In In N N In In N N In In N N In In N N In In N N In In N N", "substrate_atoms": 50, "positions_from_the_learned_potential_A": [[0.26, 5.59, 6.83], [2.75, 5.88, 7.13], [5.88, 3.11, 7.12], [2.94, 3.07, 7.18], [5.88, 0.01, 9.05], [2.94, 2.95, 9.09], [4.49, 4.11, 9.16], [1.4, 1.8, 9.04], [1.78, 4.49, 9.21], [4.09, 1.41, 9.03], [2.96, 2.87, 11.02], [0.01, 2.97, 11.24], [2.97, 0.01, 11.25], [5.92, 0.01, 11.38], [2.96, 2.96, 13.3], [0.0, 0.0, 13.3], [1.4, 1.32, 13.3], [4.53, 4.61, 13.3], [4.61, 1.4, 13.3], [1.32, 4.53, 13.3], [0.0, 0.0, 15.22], [2.96, 0.0, 15.4], [0.0, 2.96, 15.4], [2.96, 2.96, 15.57], [0.0, 0.0, 17.49], [2.96, 2.96, 17.49], [4.36, 4.28, 17.49], [1.57, 1.64, 17.49], [1.64, 4.36, 17.49], [4.28, 1.57, 17.49], [2.96, 2.96, 19.41], [0.0, 2.96, 19.59], [2.96, 0.0, 19.59], [0.0, 0.0, 19.76], [2.95, 2.97, 21.69], [5.87, 0.0, 21.68], [1.37, 1.31, 21.76], [4.48, 4.62, 21.59], [4.6, 1.42, 21.61], [1.28, 4.53, 21.74], [5.72, 5.87, 23.6], [2.88, 0.07, 23.74], [5.92, 3.01, 23.72], [3.31, 2.83, 24.01], [5.76, 0.05, 25.89], [2.89, 2.9, 25.89], [4.63, 3.69, 26.25], [1.39, 1.74, 25.51], [1.85, 4.41, 25.64], [3.78, 1.06, 26.2], [2.19, 0.72, 48.94], [0.61, 3.68, 48.93], [2.45, 2.75, 49.17], [0.35, 5.71, 49.17], [5.33, 0.57, 47.42], [3.4, 3.53, 47.41], [5.39, 2.75, 47.38], [3.34, 5.71, 47.38], [2.39, 0.57, 45.58], [0.41, 3.53, 45.58], [2.42, 2.76, 45.61], [0.38, 5.72, 45.61], [5.36, 0.56, 43.83], [3.36, 3.52, 43.83], [5.37, 2.75, 43.83], [3.35, 5.71, 43.83], [2.4, 0.56, 42.05], [0.4, 3.52, 42.05], [2.41, 2.75, 42.05], [0.39, 5.71, 42.05], [5.36, 0.56, 40.27], [3.36, 3.52, 40.27], [5.37, 2.75, 40.27], [3.35, 5.71, 40.27], [2.4, 0.56, 38.49], [0.4, 3.52, 38.49], [2.41, 2.75, 38.49], [0.39, 5.71, 38.49], [5.36, 0.56, 36.71], [3.36, 3.52, 36.71], [5.37, 2.75, 36.71], [3.35, 5.71, 36.71], [2.4, 0.56, 34.93], [0.4, 3.52, 34.93], [2.41, 2.75, 34.93], [0.39, 5.71, 34.93], [5.36, 0.56, 33.16], [3.36, 3.52, 33.15], [5.37, 2.75, 33.16], [3.35, 5.71, 33.16], [2.42, 0.56, 31.37], [0.39, 3.53, 31.39], [2.4, 2.75, 31.37], [0.42, 5.71, 31.42], [5.43, 0.56, 29.64], [3.33, 3.54, 29.6], [5.32, 2.74, 29.61], [3.44, 5.71, 29.61], [2.48, 0.55, 27.86], [0.33, 3.56, 27.89], [2.34, 2.76, 27.86], [0.55, 5.66, 28.01]], "relaxed_positions_A": [[0.26, 5.59, 6.83], [2.75, 5.88, 7.13], [5.88, 3.11, 7.12], [2.94, 3.07, 7.18], [5.88, 0.01, 9.05], [2.94, 2.95, 9.09], [4.49, 4.11, 9.16], [1.4, 1.8, 9.04], [1.78, 4.49, 9.21], [4.09, 1.41, 9.03], [2.96, 2.87, 11.02], [0.01, 2.97, 11.24], [2.97, 0.01, 11.25], [5.92, 0.01, 11.38], [2.96, 2.96, 13.3], [0.0, 0.0, 13.3], [1.4, 1.32, 13.3], [4.53, 4.61, 13.3], [4.61, 1.4, 13.3], [1.32, 4.53, 13.3], [0.0, 0.0, 15.22], [2.96, 0.0, 15.4], [0.0, 2.96, 15.4], [2.96, 2.96, 15.57], [0.0, 0.0, 17.49], [2.96, 2.96, 17.49], [4.36, 4.28, 17.49], [1.57, 1.64, 17.49], [1.64, 4.36, 17.49], [4.28, 1.57, 17.49], [2.96, 2.96, 19.41], [0.0, 2.96, 19.59], [2.96, 0.0, 19.59], [0.0, 0.0, 19.76], [2.95, 2.97, 21.7], [5.87, 0.01, 21.68], [1.36, 1.32, 21.76], [4.48, 4.62, 21.58], [4.59, 1.42, 21.6], [1.29, 4.54, 21.73], [5.72, 5.87, 23.6], [2.88, 0.07, 23.74], [5.92, 3.01, 23.72], [3.31, 2.83, 24.01], [5.77, 0.06, 25.89], [2.9, 2.9, 25.9], [4.64, 3.68, 26.24], [1.39, 1.75, 25.5], [1.87, 4.42, 25.65], [3.78, 1.05, 26.18], [2.21, 0.71, 48.93], [0.63, 3.67, 48.93], [2.47, 2.74, 49.17], [0.36, 5.7, 49.17], [5.34, 0.56, 47.41], [3.41, 3.52, 47.41], [5.4, 2.74, 47.38], [3.35, 5.7, 47.38], [2.4, 0.56, 45.57], [0.43, 3.52, 45.57], [2.44, 2.75, 45.61], [0.39, 5.71, 45.61], [5.38, 0.55, 43.82], [3.37, 3.51, 43.82], [5.39, 2.74, 43.82], [3.37, 5.7, 43.82], [2.41, 0.55, 42.04], [0.41, 3.51, 42.04], [2.42, 2.74, 42.04], [0.4, 5.7, 42.04], [5.38, 0.55, 40.26], [3.37, 3.51, 40.26], [5.39, 2.74, 40.26], [3.37, 5.7, 40.26], [2.41, 0.55, 38.49], [0.41, 3.51, 38.48], [2.42, 2.74, 38.48], [0.4, 5.7, 38.49], [5.38, 0.55, 36.71], [3.37, 3.51, 36.71], [5.39, 2.74, 36.71], [3.37, 5.7, 36.71], [2.41, 0.55, 34.93], [0.41, 3.51, 34.93], [2.42, 2.74, 34.93], [0.4, 5.7, 34.93], [5.38, 0.55, 33.15], [3.37, 3.51, 33.15], [5.39, 2.74, 33.15], [3.37, 5.7, 33.15], [2.44, 0.55, 31.36], [0.41, 3.52, 31.38], [2.41, 2.74, 31.36], [0.44, 5.7, 31.42], [5.44, 0.55, 29.63], [3.35, 3.53, 29.59], [5.34, 2.72, 29.61], [3.44, 5.7, 29.6], [2.49, 0.52, 27.83], [0.34, 3.56, 27.88], [2.35, 2.75, 27.84], [0.56, 5.65, 28.01]], "largest_force_eV_per_A": 0.072}, "notes_on_the_results": {"warnings": ["r²SCAN all but closes InN's gap, so its edges are less sure."]}, "run_times": ["structure search with the learned potential PET-MAD and D3 (102 atoms): 185 s on 16 vCPUs (Intel Xeon).", "r²SCAN+rVV10 potentials and edges of a bulk crystal in our DFT code, 2 runs (4 to 10 atoms): 4 to 16 s each on 16 vCPUs (AMD EPYC, Intel Xeon).", "HSE06 band edges of a bulk crystal in our DFT code, 2 runs (4 to 10 atoms): 6 to 11 s each on 16 vCPUs (AMD EPYC).", "r²SCAN+rVV10 relaxation of a slab in our DFT code, 5 runs (50 to 102 atoms): 41 to 480 s each on 16 vCPUs (AMD EPYC, Intel Xeon).", "r²SCAN+rVV10 single point of a slab in our DFT code, 5 runs (50 to 102 atoms): 20 to 119 s each on 16 vCPUs (AMD EPYC, Intel Xeon)."]}